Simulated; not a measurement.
{"series": "Core-level shifts of the host's atoms around a guest on a site of O next to an interstitial H in anatase TiO₂", "what_changes": "the guest and the charge, and with them at times the shape or the kind of site", "about": "These values are gathered from the members' own records, and the series may have further members that aren't given here. A pair of members is compared in the methods that have both. The methods disagree on it if two put it in opposite orders, each by more than any stated margin, and it's otherwise too close to tell if one is within that margin. Signs are counted likewise. A percentage is null where the mean size is within the margin. Agreement between methods doesn't show that they're right.", "quantities": [{"quantity": "the Ti 2p shift of the defect's own Ti, or else of the one whose bonds it changes most, or if our count of bonds finds none, of the one within 5.5 Å that has the largest initial-state shift, against its own site in the perfect crystal (or, if it's on none, the mean of the sites), in eV", "methods_and_checks": ["Each is a ΔSCF shift in VASP, with a whole core hole, on r²SCAN's structure in a cell of 162 sites, and is positive for a higher binding energy. A small v is a vacancy. This method missed its lab check: r²SCAN's shifts of hosts' atoms were a mean 56% off those measured for the same bonds at surfaces, at interfaces and in films, mostly too large at charged defects and too small at neutral ones, and its shifts of guests were 89% off. That of Si–H in silicon had the wrong sign, and no metal's line was checked."], "members": [{"member": "F_O–H_i(+2)", "note": "The Ti is on or near a site of its own, 2.2 Å from the nearest part of the defect, and has 5 O at 1.87 to 1.94 Å and 1 F at 2.22 Å.", "r²SCAN": 0.23, "HSE06": 0.23, "PBEsol": 0.21}, {"member": "N_O–H_i(0)", "note": "The Ti is on or near a site of its own, 2.0 Å from the nearest part of the defect, and has 5 O at 1.89 to 2.01 Å, 1 N at 2.00 Å and 1 H at 2.38 Å.", "r²SCAN": -0.32, "HSE06": -0.37, "PBEsol": -0.3}], "agreement": {"margin": 0.1, "all methods": {"on_each_member's_sign": {"agree": 2, "disagree": 0}, "on_each_pair's_order": {"agree": 1, "disagree": 0}}, "HSE06 against r²SCAN": {"on_each_member's_sign": {"agree": 2, "disagree": 0}, "on_each_pair's_order": {"agree": 1, "disagree": 0}, "mean_difference": -0.025, "mean_absolute_difference_as_percent_of_the_mean_size": 9.1, "mean_absolute_difference_in_changes_between_members_as_percent_of_their_mean_size": 9.1}, "PBEsol against r²SCAN": {"on_each_member's_sign": {"agree": 2, "disagree": 0}, "on_each_pair's_order": {"agree": 1, "disagree": 0}, "mean_difference": 0.0, "mean_absolute_difference_as_percent_of_the_mean_size": 7.3, "mean_absolute_difference_in_changes_between_members_as_percent_of_their_mean_size": 7.3}}}, {"quantity": "the O 1s shift of any O that is bonded to H, or else of the defect's own O, or else of the one whose bonds it changes most, or if our count of bonds finds none, of the one within 5.5 Å that has the largest initial-state shift, against its own site in the perfect crystal (or, if it's on none, the mean of the sites), in eV", "methods_and_checks": ["Each is a ΔSCF shift in VASP, with a whole core hole, on r²SCAN's structure in a cell of 162 sites, and is positive for a higher binding energy. A small v is a vacancy. This method missed its lab check: r²SCAN's shifts of hosts' atoms were a mean 56% off those measured for the same bonds at surfaces, at interfaces and in films, mostly too large at charged defects and too small at neutral ones, and its shifts of guests were 89% off. That of Si–H in silicon had the wrong sign, and no metal's line was checked."], "members": [{"member": "F_O–H_i(+2)", "note": "The O is on or near a site of its own, 1.0 Å from the nearest part of the defect, and has 1 H at 0.98 Å and 3 Ti at 2.08 to 2.19 Å.", "r²SCAN": 1.89, "HSE06": 1.95, "PBEsol": 1.72}, {"member": "N_O–H_i(0)", "note": "The O is on or near a site of its own, 3.0 Å from the nearest part of the defect, and has 3 Ti at 1.89 to 2.01 Å. It was chosen for its initial-state shift.", "r²SCAN": 0.1, "HSE06": 0.1, "PBEsol": 0.09}], "agreement": {"margin": 0.1, "all methods": {"on_each_member's_sign": {"agree": 1, "disagree": 0, "too_close_to_tell": 1}, "on_each_pair's_order": {"agree": 1, "disagree": 0}}, "HSE06 against r²SCAN": {"on_each_member's_sign": {"agree": 1, "disagree": 0, "too_close_to_tell": 1}, "on_each_pair's_order": {"agree": 1, "disagree": 0}, "mean_difference": 0.03, "mean_absolute_difference_as_percent_of_the_mean_size": 3.0, "mean_absolute_difference_in_changes_between_members_as_percent_of_their_mean_size": 3.4}, "PBEsol against r²SCAN": {"on_each_member's_sign": {"agree": 1, "disagree": 0, "too_close_to_tell": 1}, "on_each_pair's_order": {"agree": 1, "disagree": 0}, "mean_difference": -0.09, "mean_absolute_difference_as_percent_of_the_mean_size": 9.0, "mean_absolute_difference_in_changes_between_members_as_percent_of_their_mean_size": 8.9}}}]}